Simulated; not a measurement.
{"material": "Pnma Ni₂Si(001) on I-42d CuBSe₂(110)", "family": "metals on semiconductors and insulators", "design": {"substrate": "CuBSe2", "film": "Ni2Si", "fit": 1}, "method": "One abrupt interface between two stoichiometric slabs in vacuum, at 0 K, with the film strained to the substrate. Indices are on the axes of each space group's standard setting. Each crystal was relaxed beforehand in r²SCAN+rVV10 in VASP. The learned potential PET-MAD ranked its faces and endings, and with D3 chose the arrangement, and but for magnetic metals and some other magnets set the film's thinning and inner displacements and each slab's far face, which DFT holds as they are. r²SCAN+rVV10 in our DFT code (PAW, 480 eV, dipole correction) relaxed up to 6 Å on each side of the interface, and the same atoms of each slab alone, for up to three pairs of endings. The values are those of the pair with the highest work of separation less the cost of its two cuts, which is the potential's less what the bare slabs gain in DFT. Band edges are those of the unstrained bulk crystals in HSE06, plus any spin–orbit shift from r²SCAN in VASP, lined up by the atoms' potentials in each slab's middle, and followed to the interface along any field there.", "check_against_measurements": {"summary": "The barriers were compared with published measurements on 249 pairs, whatever face was measured and with a pair's two barriers related by its measured gap, and were 0.45 eV off for electrons and 0.53 for holes (root mean square), with the largest misses on wide gaps. Their differences between two substrates under one metal beat predicting none, though for electrons only narrowly without the gaps of over 5 eV, but those between two metals on one substrate didn't: they were 0.44 eV off against 0.38, though 70% of those measured at 0.2 eV or more had the right sign. The works were compared with those of 62 pairs, mostly from liquid drops on ceramics or glass and then raised by 28% (the median by which the solid metals' calculated surface energies exceed their liquids' measured surface tensions), and were 0.76 J/m² too high on average, most of all on nitrides, SiC and diamond, and their differences were worse than predicting none (1.04 against 0.54 J/m²). The dipole is unchecked. Where two metals' barriers were calculated to differ by 0.65 eV or more, the measured difference was typically a third of that, so a ranking of metals is the calculation's, and may not hold in real contacts. The 25 electron barriers that were calculated at 0.6 eV or less, with 1.5 eV or more for holes, were 0.5 eV too low on average. About a fifth of the library was added after this comparison: most of its magnets, ordered alloys and semimetals, every crystal of over 24 atoms, and those with Pr, Nd or a noble gas. Eleven electron barriers with those metals, seven of them Cr's, were then 0.77 eV off, or 0.43 without Cr on BN, which was 2.2 eV too low. Three more were stopped unfinished.", "properties": {"electron barrier": {"bar": "missed, with an error in a change of substrate of 0.63 eV, against a bar of 0.40 and 1.31 for predicting no change", "least_change_taken_as_resolved": "0.65 eV"}, "hole barrier": {"bar": "missed, with an error in a change of substrate of 0.80 eV, against a bar of 0.40 and 1.71 for predicting no change", "least_change_taken_as_resolved": "0.8 eV"}}, "failed": {"a barrier's change between two metals on one substrate": "an error of 0.44 eV, against a bar of 0.40 and 0.38 for predicting no change", "work of separation": "an error in a change of 1.04 J/m², against a bar of 0.45 and 0.54 for predicting no change"}}, "known_limit": "Against measurements of liquid metals on crystals with a gap, this method's works of separation did worse than predicting no change. They are those of ideal, clean faces, and can be many times the measured ones, above all on diamond, SiC and nitrides. Our DFT code often warns that a k-mesh, which is shifted off Γ, lacks the crystal's symmetry. For 107 bulk crystals with that warning, the HSE06 gaps were within 0.1 eV of VASP's. Its effect on the slabs is untested.", "warnings": ["Nothing tests whether the two crystals would react, or whether this interface could be grown. Other faces, endings or oxygen contents can give very different values."], "substrate": {"formula": "CuBSe2", "space_group": "I-42d", "lattice_lengths_A": [5.273, 5.273, 9.643], "face": "(110)", "cells_in_the_ending": 1, "outer_planes_before_relaxing": "CuBSe, Se at 0.3 Å, CuBSe at 2.0 Å, Se at 2.2 Å", "hse06_gap_eV": 2.34, "r2scan_rvv10_gap_without_spin_orbit_coupling_eV": 1.66, "spin_orbit_coupling_included": true, "bare_ionisation_energy_eV": 5.45, "bare_electron_affinity_eV": 3.1}, "film": {"formula": "Ni2Si", "space_group": "Pnma", "lattice_lengths_A": [4.913, 3.698, 6.996], "face": "(001)", "cells_in_the_ending": 1, "outer_planes_before_relaxing": "Ni, Si at 0.6 Å, Ni at 1.0 Å, Ni at 1.9 Å", "note": "The lattice lengths are the unstrained crystal's, and the bare levels the strained film's.", "bare_work_function_eV": 4.7}, "fit": "2 cells of Ni₂Si(001) on 1 of CuBSe₂(110), with [1-10] along [1-11], in 36.0 Å² and 88 atoms; the film is strained by +0.8% and −1.9% in the plane and +0.6% along its normal", "values": {"electron_barrier_eV": 1.57, "hole_barrier_eV": 0.78, "work_of_separation_J_per_m2": 1.55, "shortest_distance_across_A": 1.98, "interface_dipole_eV": 0.03}, "standard_errors": {}, "definitions": {"electron_barrier_eV": "The substrate's conduction edge less the Fermi level.", "hole_barrier_eV": "The Fermi level less the substrate's valence edge.", "work_of_separation_J_per_m2": "The energy to part the interface into two relaxed slabs, with the film still strained.", "shortest_distance_across_A": "The shortest distance between an atom of the substrate and one of the film.", "interface_dipole_eV": "How far joining raises the film's levels against the substrate's, from where a common vacuum level puts them."}, "search": ["the learned potential PET-MAD, with D3's dispersion, relaxed 96 placings of 3 pairs of endings, and has a work of separation of 1.80 J/m² for this one", "CuBSe₂ ends, before relaxing and in one cell of its face, in CuBSe, Se at 0.3 Å, CuBSe at 2.0 Å, Se at 2.2 Å", "Ni₂Si ends, before relaxing and in one cell of its face, in Ni, Si at 0.6 Å, Ni at 1.0 Å, Ni at 1.9 Å"], "other_endings": ["in the same DFT with Ni₂Si ending in Ni, Si at 0.4 Å, Ni at 1.0 Å, Ni at 1.6 Å, which ranks 0.16 J/m² behind: electron barrier 1.44 eV, hole barrier 0.91 eV, dipole +0.06 eV and work of separation 1.36 J/m² (its joined cell's furthest atom, of Ni, moved 0.36 Å)", "in the same DFT with Ni₂Si ending in Si, Ni at 0.4 Å, Ni at 1.2 Å, Si at 1.6 Å, which ranks 0.36 J/m² behind: electron barrier 1.53 eV, hole barrier 0.82 eV, dipole +0.39 eV and work of separation 1.23 J/m² (its joined cell's furthest atom, of Cu, moved 0.27 Å)"], "bonding": "shortest distance across 1.98 Å (Ni–B, the film's atom first); contacts within 1.17 times their covalent radii and 0.7 Å of both atoms' shortest: Ni–B 2.8 per nm² at 1.98 Å, Ni–Se 11.1 per nm² at 2.37–2.83 Å, Ni–Cu 13.9 per nm² at 2.49–2.68 Å, Si–Cu 5.6 per nm² at 2.53–2.62 Å", "structure": {"cell_A": [[6.095, 0.0, 0.0], [-1.533, 5.899, 0.0], [0.0, 0.0, 46.08]], "symbols": "Se Cu B Se Se Cu B Se Se Cu B Se Se Cu B Se Se Cu B Se Se Cu B Se Se Cu B Se Se Cu B Se Se Cu B Se Se Cu B Se Ni Si Ni Ni Si Ni Ni Si Ni Ni Si Ni Ni Si Ni Ni Si Ni Ni Si Ni Ni Si Ni Ni Si Ni Ni Si Ni Ni Si Ni Ni Si Ni Ni Si Ni Ni Si Ni Ni Si Ni Ni Si Ni", "substrate_atoms": 40, "positions_from_the_learned_potential_A": [[5.23, 0.95, 7.09], [1.89, 5.71, 8.02], [-0.53, 2.56, 8.09], [1.32, 3.39, 7.74], [4.34, 3.62, 9.29], [5.97, 0.22, 9.26], [2.36, 2.94, 9.47], [2.18, 0.87, 9.67], [1.47, 3.82, 11.17], [-0.73, 2.96, 11.35], [1.51, 5.89, 11.34], [5.03, 0.61, 11.48], [1.99, 0.6, 13.02], [2.28, 2.95, 13.2], [6.1, 0.0, 13.2], [4.48, 3.82, 13.37], [5.25, 0.87, 14.89], [3.05, 0.0, 15.06], [5.33, 2.95, 15.06], [1.22, 3.55, 15.23], [4.27, 3.55, 16.75], [6.1, 0.0, 16.92], [2.28, 2.95, 16.92], [2.2, 0.87, 17.1], [1.43, 3.82, 18.62], [5.33, 2.95, 18.79], [3.05, 0.0, 18.79], [5.04, 0.6, 18.96], [1.98, 0.6, 20.46], [2.26, 2.95, 20.66], [4.55, 5.88, 20.67], [4.46, 3.78, 20.84], [5.37, 0.8, 22.43], [1.64, 5.87, 22.35], [5.33, 2.87, 22.49], [1.16, 3.58, 22.7], [4.2, 3.46, 24.21], [-1.18, 5.57, 25.18], [2.11, 2.89, 24.37], [2.37, 0.85, 24.42], [-1.2, 5.51, 38.99], [4.66, 3.33, 38.48], [0.39, 1.93, 38.09], [4.1, 1.41, 37.31], [5.86, 0.05, 36.88], [4.15, 3.73, 36.18], [-0.05, 2.26, 35.64], [3.97, 1.52, 34.99], [4.44, 5.86, 34.59], [4.6, 3.38, 33.77], [0.51, 1.82, 33.38], [4.53, 1.07, 32.72], [-1.18, 5.49, 32.13], [4.7, 3.3, 31.46], [0.41, 1.9, 31.1], [4.06, 1.44, 30.26], [5.87, 0.03, 29.9], [4.12, 3.73, 29.14], [-0.07, 2.27, 28.69], [3.96, 1.53, 27.95], [4.44, 5.86, 27.62], [4.67, 3.42, 26.64], [0.41, 1.85, 26.45], [4.45, 1.07, 25.75], [2.61, 2.56, 38.99], [2.38, 0.39, 38.48], [2.67, 4.88, 38.09], [0.29, 4.36, 37.31], [2.05, 3.0, 36.88], [1.87, 0.78, 36.18], [2.23, 5.21, 35.64], [0.15, 4.47, 34.99], [2.16, 2.91, 34.59], [2.32, 0.43, 33.77], [2.79, 4.77, 33.38], [0.72, 4.02, 32.72], [2.63, 2.54, 32.13], [2.42, 0.35, 31.46], [2.69, 4.85, 31.1], [0.23, 4.39, 30.26], [2.06, 2.99, 29.89], [1.84, 0.8, 29.18], [2.2, 5.23, 28.71], [0.16, 4.44, 27.96], [2.17, 2.89, 27.58], [2.29, 0.37, 26.75], [2.75, 4.84, 26.5], [0.93, 3.88, 25.64]], "relaxed_positions_A": [[5.23, 0.95, 7.09], [1.89, 5.71, 8.02], [-0.53, 2.56, 8.09], [1.32, 3.39, 7.74], [4.34, 3.62, 9.29], [5.97, 0.22, 9.26], [2.36, 2.94, 9.47], [2.18, 0.87, 9.67], [1.47, 3.82, 11.17], [-0.73, 2.96, 11.35], [1.51, 5.89, 11.34], [5.03, 0.61, 11.48], [1.99, 0.6, 13.02], [2.28, 2.95, 13.2], [6.1, 0.0, 13.2], [4.48, 3.82, 13.37], [5.25, 0.87, 14.89], [3.05, 0.0, 15.06], [5.33, 2.95, 15.06], [1.22, 3.55, 15.23], [4.27, 3.55, 16.75], [6.1, 0.0, 16.92], [2.28, 2.95, 16.92], [2.2, 0.87, 17.1], [1.43, 3.82, 18.62], [5.33, 2.95, 18.79], [3.05, 0.0, 18.79], [5.04, 0.6, 18.96], [1.98, 0.6, 20.46], [2.27, 2.95, 20.66], [4.56, 5.89, 20.67], [4.46, 3.8, 20.84], [5.37, 0.81, 22.42], [1.62, 5.89, 22.39], [5.35, 2.9, 22.5], [1.17, 3.58, 22.67], [4.22, 3.44, 24.25], [-1.14, 5.54, 25.21], [2.01, 2.93, 24.42], [2.36, 0.88, 24.45], [-1.18, 5.51, 39.04], [4.68, 3.33, 38.53], [0.4, 1.92, 38.14], [4.12, 1.41, 37.36], [5.88, 0.04, 36.93], [4.16, 3.73, 36.22], [-0.03, 2.26, 35.69], [3.98, 1.51, 35.04], [4.46, 5.85, 34.64], [4.62, 3.38, 33.82], [0.52, 1.82, 33.43], [4.55, 1.07, 32.77], [-1.17, 5.49, 32.18], [4.71, 3.29, 31.51], [0.42, 1.9, 31.14], [4.05, 1.45, 30.3], [5.84, 0.06, 29.92], [4.13, 3.75, 29.23], [-0.06, 2.31, 28.69], [3.96, 1.54, 28.0], [4.42, 5.89, 27.62], [4.69, 3.4, 26.69], [0.47, 1.84, 26.46], [4.51, 1.07, 25.78], [2.63, 2.56, 39.04], [2.39, 0.38, 38.53], [2.68, 4.87, 38.14], [0.3, 4.36, 37.36], [2.07, 2.99, 36.93], [1.88, 0.78, 36.22], [2.25, 5.21, 35.69], [0.17, 4.46, 35.04], [2.18, 2.9, 34.64], [2.34, 0.43, 33.82], [2.8, 4.77, 33.43], [0.74, 4.02, 32.77], [2.64, 2.54, 32.18], [2.43, 0.34, 31.51], [2.7, 4.85, 31.14], [0.24, 4.39, 30.32], [2.04, 3.01, 29.92], [1.83, 0.8, 29.25], [2.19, 5.23, 28.71], [0.1, 4.5, 28.03], [2.2, 2.88, 27.62], [2.33, 0.37, 26.76], [2.78, 4.82, 26.5], [0.91, 3.9, 25.75]], "largest_force_eV_per_A": 0.034}, "run_times": ["structure search with the learned potential PET-MAD and D3 (88 atoms): 200 s on 16 vCPUs (Intel Xeon).", "r²SCAN+rVV10 potentials and edges of a bulk crystal in our DFT code (8 atoms): 9 s on 16 vCPUs (AMD EPYC).", "HSE06 band edges of a bulk crystal in our DFT code (8 atoms): 15 s on 16 vCPUs (AMD EPYC).", "r²SCAN+rVV10 relaxation of a slab in our DFT code, 7 runs (40 to 88 atoms): 55 to 534 s each on 16 vCPUs (AMD EPYC, Intel Xeon).", "r²SCAN+rVV10 single point of a slab in our DFT code, 7 runs (40 to 88 atoms): 44 to 469 s each on 16 vCPUs (AMD EPYC, Intel Xeon)."]}